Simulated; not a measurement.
{"property": "migration barrier, by several methods", "host": "GaAs", "host_structure": "zinc-blende", "defect": "interstitial Cr", "charge": 1, "unpaired_electrons": 5, "definition": "The highest point of the lowest path that was found on which the guest can travel without end in at least one direction, counted from the defect's lowest form (a form is a relaxed local minimum), at a fixed charge and spin. As for diffusion in equilibrium, the path needn't pass through that form, though a guest that starts there has to get out of it first. The guest may take a host atom's site while that atom stays beside it (within 3.3 Å for the lowest form, unless the path has a lower one, and about 4.7 Å on the way, or 0.3 Å more in the larger cell). It leaves out the energy to form the defect, and any trapping at others. That path is r²SCAN's, for travel in all three dimensions. A rough first look in r²SCAN tried the charges +2, +1 and 0, and set aside 0, for which it had no lowest form that held its carriers. This one was taken as the lowest of the rest over part of the gap. It needn't be the stable one at a given Fermi level.", "in_every_method": "The structures are r²SCAN's, in fixed supercells on the host's r²SCAN lattice, and the other methods' values are at those. A method shares the doubts of those that it builds on. There is no zero-point, thermal or spin–orbit term, and the two functionals have no added dispersion term. The number of unpaired electrons is held. A charged cell has a uniform background, and no correction, which would nearly cancel in a barrier.", "check_against_measurements": "The measured barriers were of guests and vacancies, mostly in silicon, all under 2.1 eV, and none of a halogen. RPA+ and CCSD(T) came no nearer than r²SCAN. The search can miss a lower form or path, which no later method would mend, and a measured barrier can include trapping or be along a harder direction.", "methods": [{"method": "r²SCAN", "program": "dft", "how": "Plane-wave PAW DFT, on the host's r²SCAN lattice, with the supercell fixed and all atoms free. Forms were relaxed from many starts and joined by climbing-image elastic bands, in r²SCAN at 420 eV, in 64 sites with 2×2×2 k-points. The search then went on from its low forms and hops in 216 sites with one mean-value k-point. In all it took 48 relaxations and 10 bands in r²SCAN. r²SCAN's barrier is from single points on the deciding structures, at 520 eV with 2×2×2 k-points. Those runs were made earlier, and aren't among the times below.", "known_error": "It missed 20 measured barriers in covalent semiconductors by 0.11 eV on average (at worst 0.75 too low).", "barrier_eV": 0.46}, {"method": "HSE06", "program": "dft", "how": "r²SCAN's value, plus the change from r²SCAN to HSE06 in self-consistent single points, in 64 sites at 520 eV with 2×2×2 k-points.", "known_error": "It missed 20 measured barriers in covalent semiconductors by 0.14 eV on average (at worst 0.76 too low).", "barrier_eV": 0.5}, {"method": "RPA+ on r²SCAN's orbitals", "program": "dft", "how": "r²SCAN's value, plus the change from r²SCAN to exact exchange with random-phase correlation and a local short-range correction, evaluated once on r²SCAN's orbitals. That is for the whole cell of 64 sites at 500 eV, without the cores' correlation, at the one k-point (½, ½, 0).", "known_error": "It missed 19 measured barriers in covalent semiconductors by 0.11 eV on average (at worst 0.78 too low). Another k-point moved its change by up to 0.24 eV in a test with a small gap, and by 0.03 or less in four others.", "barrier_eV": 0.48, "each_run_with_its_scf": ["46.6 minutes on 60 vCPUs, with 34 GiB", "57.6 minutes on 60 vCPUs, with 34 GiB"]}, {"method": "RPA+ on HSE06's orbitals", "program": "dft", "how": "HSE06's value, plus the change from HSE06 to exact exchange with random-phase correlation and a local short-range correction, evaluated once on HSE06's orbitals. That is for the whole cell of 64 sites at 500 eV, without the cores' correlation, at the one k-point (½, ½, 0).", "known_error": "It missed 20 measured barriers in covalent semiconductors by 0.11 eV on average (at worst 0.77 too low). Other k-points moved its change by up to 0.05 eV in five hops in Si and Ge.", "barrier_eV": 0.49, "each_run_with_its_scf": ["35.5 minutes on 60 vCPUs, with 48 GiB", "32.5 minutes on 60 vCPUs, with 48 GiB"]}, {"method": "CCSD(T) embedded in RPA+", "program": "dft", "how": "The value in RPA+ on HSE06's orbitals, plus the change when coupled cluster with singles, doubles and perturbative triples replaces it for a region around the defect, in the same cell and at the same k-point. It keeps about 8 to 11 virtual natural orbitals for each occupied one, with an MP2 correction for more. The rest of the crystal stays in RPA+.", "known_error": "It missed 20 measured barriers in covalent semiconductors by 0.11 eV on average (at worst 0.73 too low). A larger region or more virtual orbitals moved it by up to 0.03 eV in five simple closed-shell hops.", "why_null": "It wasn't run, since a region of whole shells, with all the nearest neighbours of the atoms that change, would have over about 33 occupied orbitals, the limit that was set for these machines' memory.", "barrier_eV": null}], "structures": {"about": "r²SCAN's places in the smaller cell, in Å, of the atoms near the change, at the minimum and then at the saddle, where like atoms are paired by nearness. The saddle needn't lie beside the minimum, so the arrows needn't show a single hop, and an atom's periodic image may be nearer to the guest than the place that is shown.", "unit_cell_ang": [[5.667, 0.0, 0.0], [0.0, 5.667, 0.0], [0.0, 0.0, 5.667]], "supercell_ang": [[0.0, -11.334, 0.0], [-11.334, 0.0, 0.0], [0.0, 0.0, -11.334]], "atoms": ["Cr 0.00 0.00 0.00 → -0.68 0.68 0.68", "As -1.47 -1.47 1.47 → -1.46 -1.55 1.46", "As 1.48 1.47 1.46 → 1.55 1.46 1.46", "As -1.47 1.47 -1.48 → -1.46 1.46 -1.55", "Ga 0.00 0.00 2.88 → 0.07 -0.07 2.99", "Ga -2.88 0.00 0.00 → -3.00 -0.07 -0.08", "Ga 0.00 2.89 -0.01 → 0.07 3.00 -0.08", "As 1.47 -1.47 -1.48 → 1.39 -1.39 -1.39", "Ga 0.00 -2.89 -0.01 → 0.00 -2.87 0.00", "Ga 2.89 0.00 -0.01 → 2.87 0.00 0.00", "Ga 0.00 0.00 -2.89 → 0.00 0.00 -2.87"]}, "run_times": ["r²SCAN single point, in the DFT code, 2 runs (65 atoms): 73 to 74 s each on 16 vCPUs (AMD EPYC).", "HSE06 single point, in the DFT code, 2 runs (65 atoms): 435 s each on 16 vCPUs (AMD EPYC).", "RPA+ single point on r²SCAN's orbitals, in the DFT code, 2 runs (65 atoms): 2,798 to 3,456 s each on 60 vCPUs (Intel Xeon).", "RPA+ single point on HSE06's orbitals, in the DFT code, 2 runs (65 atoms): 1,948 to 2,128 s each on 60 vCPUs (AMD EPYC)."]}